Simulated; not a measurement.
{"formula": "Ra2EuTeO6", "space_group": "Fm-3m", "property": "Bader charges", "method": {"name": "r²SCAN, with Bader's analysis of the density", "program": "our DFT code", "known_error": "In our tests on over 100 crystals, our DFT code's and VASP's mean charges of an element differed by 0.01 e in the median, and by about 0.3 e at most, in perchlorates, where our DFT code's match a calculation with all the electrons."}, "notes": ["A Bader charge is not an oxidation state: in a salt it's usually smaller, and in an alloy it also counts how the atoms share the space.", "Our own script averages the atoms' charges, and gives any maximum of the density on a bond between two like atoms of a non-metal or metalloid to those atoms.", "Electrons between the atoms, as in an electride, count as an atom's unless the density has a maximum there.", "The values leave out spin–orbit coupling.", "The remaining notes are on the crystal's structure and ground state.", "Nearly all the compounds of Ra from which the hull is built are copies of like elements' compounds, so a missing competing phase is likelier than usual.", "r²SCAN can make the volume of a compound of divalent Eu 5% too small.", "r²SCAN can choose the wrong magnetic order in a metal."], "caution": "The crystal's structure or ground state is in some doubt; see the notes after the results.", "values": {"mean_charges_e": {"Ra": 1.62, "Eu": 1.67, "Te": 3.24, "O": -1.36}, "mean_basin_volumes_Å3": {"Ra": 26.7, "Eu": 16.2, "Te": 8.9, "O": 14.3}}, "structure": {"cell": {"a": 8.69}, "sites": [["Ra", "8c", 0.25, 0.25, 0.25], ["Eu", "4a", 0, 0, 0], ["Te", "4b", 0.5, 0.5, 0.5], ["O", "24e", 0.2739, 0, 0]], "relaxed_in": "r²SCAN", "starting_structure": "a guess, made by putting other elements into another crystal's structure, with its cell estimated from like compounds, by learned potentials and a fit to DFT's volumes"}, "ground_state": {"method": "r²SCAN", "program": "our DFT code", "energy_above_hull_meV_per_atom": 0, "magnetic_order": "ferromagnetic", "kind_of_order_is_decided_in_this_method": false}, "notes_on_the_results": {"notes": ["The remaining notes are on the crystal's structure and ground state.", "The crystal's relaxation began in space group R-3 with 10 atoms in the primitive cell, and ended within 0.03 Å of the higher symmetry of space group Fm-3m.", "The magnetic order is undecided, since the lowest states are too close to rank with confidence.", "r²SCAN puts europium's filled 4f states too high, which often closes a gap, and then makes its magnetic order unreliable. In that functional the crystal's electrons nearly fill whole bands, so the real one may well be a semiconductor.", "Spin–orbit coupling takes the ground state's density of states at the Fermi level from 0.10 to 0.00 per eV per atom."]}, "run_times": {"this_property": ["Our DFT code, r²SCAN single point with Bader charges (10 atoms, 8×8×8 k-mesh, spin-polarised): 22 s on 16 vCPUs (AMD EPYC)."]}}